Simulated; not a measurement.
{"series": "The size of Zn on a site of Si in crystals with a gap, at the charge 0", "what_changes": "the host", "about": "These values are gathered from the members' own records, and the series may have further members that aren't given here. A pair of members is compared in the methods that have both. The methods disagree on it if two put it in opposite orders, each by more than any stated margin, and it's otherwise too close to tell if one is within that margin. Signs are counted likewise. A percentage is null where the mean size is within the margin. Agreement between methods doesn't show that they're right.", "quantities": [{"quantity": "the relaxation volume, in Å³", "methods_and_checks": ["Plane-wave PAW DFT, from supercells' stresses, with each method on its own lattice. Against measurements, and as a share of their mean size, HSE06 missed the volumes of 12 dopants in Si, Ge, GaAs and diamond by 20% on average, the pressure shifts of 16 levels in Si, Ge, GaAs and InP by 19%, and the traceless dipoles of 6 defects in Si and diamond by 26%, with every clear sign right. Most of those levels' shifts are largely the band's own. No other host was checked, and so no oxide or nitride."], "members": [{"member": "3C-SiC", "HSE06": 5.2, "DD-r²SCAN": 5.1, "r²SCAN": 4.7}, {"member": "4H-SiC", "HSE06": 5.1, "DD-r²SCAN": 5.0, "r²SCAN": 4.7}, {"member": "SiGe ordered as zinc blende", "HSE06": 4.2, "DD-r²SCAN": 3.1, "r²SCAN": 2.8}, {"member": "orthorhombic Si2N2O", "HSE06": 9.0, "DD-r²SCAN": 9.0, "r²SCAN": 7.9, "HSEsol": 8.2}, {"member": "silicon", "HSE06": 3.6, "DD-r²SCAN": 2.5, "r²SCAN": 2.1}, {"member": "α-quartz", "note": "This volume probably depends on the supercell."}, {"member": "β-Si3N4", "HSE06": 9.2, "DD-r²SCAN": 9.2, "r²SCAN": 8.4}]}]}